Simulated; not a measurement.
{"formula": "V12IrPt3", "space_group": "Pmmm", "property": "plasma frequency and Fermi velocity", "method": {"name": "r²SCAN", "program": "The DFT code and BoltzTraP2 26.3.1", "known_error": "In our tests on 28 metals, its plasma frequencies missed the measured ones by 13% in the median and were mostly too high, most of all in the magnets Fe and FeSn, at 1.7 and 2.6 times the measured."}, "notes": ["BoltzTraP2 interpolated the bands from 2940 irreducible k-points. The sums over the Fermi surface are at 300 K, without spin–orbit coupling. The plasma frequency is Drude's, unscreened. All electrons are taken to have one mean free path λ, which isn't calculated. Correlations that make electrons heavier are left out.", "These are the figures of the magnetic order that is given, and can change much with that order.", "The remaining notes are on the crystal's structure and ground state.", "r²SCAN can give a metal moments that are too large, or that the real one lacks, and can choose the wrong order."], "structure": {"cell": {"a": 4.782, "b": 4.779, "c": 9.563}, "sites": [["V", "2i", 0.252, 0, 0], ["V", "2j", 0.2493, 0, 0.5], ["V", "2r", 0, 0.5, 0.1238], ["V", "2r", 0, 0.5, 0.3739], ["V", "4v", 0.5, 0.2525, 0.2478], ["Ir", "1f", 0.5, 0.5, 0], ["Pt", "1h", 0.5, 0.5, 0.5], ["Pt", "2q", 0, 0, 0.249]], "relaxed_in": "r²SCAN", "starting_structure": "a guess, made by putting other elements into another crystal's structure, and relaxing or resizing it with learned potentials"}, "values": {"plasma_frequency_eV": 2.58, "rms_fermi_velocity_1e5_m_per_s": 1.8, "resistivity_times_mean_free_path_1e-16_ohm_m2": 15.0, "lowest_plasma_frequency_eV": 2.32, "highest_plasma_frequency_eV": 2.78, "resistivity_times_mean_free_path_along_best_axis_1e-16_ohm_m2": 13.2, "resistivity_times_mean_free_path_along_worst_axis_1e-16_ohm_m2": 17.3}, "ground_state": {"method": "r²SCAN", "program": "dft", "energy_above_hull_meV_per_atom": 3, "magnetic_order": "antiferromagnetic"}, "notes_on_the_results": {"notes": ["The plasma frequency is 2.78 eV along b, 2.64 along c and 2.32 along a, with a root mean square of 2.58. On their own k-mesh, these sums have 1.08 states per eV and atom at the Fermi level.", "The resistivity times λ is 13.2 × 10⁻¹⁶ Ω m² along b, 14.9 along c and 17.3 along a, with a harmonic mean of 15.0."]}, "run_times": {"this_property": ["r²SCAN single point with band energies, 17 runs (16 atoms, 448 k-points, spin-polarised): from 64 s (bands at 69 k-points) to 3.7 min (bands at 420 k-points) on 16 vCPUs, summing to 37 min.", "BoltzTraP2, band interpolation and Boltzmann transport, 5 runs (16 atoms): from 5 s (26 bands, 420 irreducible k-points) to 79 s (26 bands, 2,940 irreducible k-points) on 4 vCPUs (AMD EPYC), summing to 1.9 min.", "Together these used 10 vCPU-hours."]}}